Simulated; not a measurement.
{"material": "Cmcm SrSn(010) on Aea2 Si₂CN₄(100)", "family": "metals on semiconductors and insulators", "design": {"substrate": "Si2CN4", "film": "SrSn", "fit": 1}, "method": "One abrupt interface between two stoichiometric slabs in vacuum, at 0 K, with the film strained to the substrate. Indices are on the axes of each space group's standard setting. Each crystal was relaxed beforehand in r²SCAN+rVV10 in VASP. The learned potential PET-MAD ranked its faces and endings, and with D3 chose the arrangement, and but for magnetic metals and some other magnets set the film's thinning and inner displacements and each slab's far face, which DFT holds as they are. r²SCAN+rVV10 in our DFT code (PAW, 480 eV, dipole correction) relaxed up to 6 Å on each side of the interface, and the same atoms of each slab alone, for up to three pairs of endings. The values are those of the pair with the highest work of separation less the cost of its two cuts, which is the potential's less what the bare slabs gain in DFT. Band edges are those of the unstrained bulk crystals in HSE06, plus any spin–orbit shift from r²SCAN in VASP, lined up by the atoms' potentials in each slab's middle, and followed to the interface along any field there.", "check_against_measurements": {"summary": "The barriers were compared with published measurements on 249 pairs, whatever face was measured and with a pair's two barriers related by its measured gap, and were 0.45 eV off for electrons and 0.53 for holes (root mean square), with the largest misses on wide gaps. Their differences between two substrates under one metal beat predicting none, though for electrons only narrowly without the gaps of over 5 eV, but those between two metals on one substrate didn't: they were 0.44 eV off against 0.38, though 70% of those measured at 0.2 eV or more had the right sign. The works were compared with those of 62 pairs, mostly from liquid drops on ceramics or glass and then raised by 28% (the median by which the solid metals' calculated surface energies exceed their liquids' measured surface tensions), and were 0.76 J/m² too high on average, most of all on nitrides, SiC and diamond, and their differences were worse than predicting none (1.04 against 0.54 J/m²). The dipole is unchecked. Where two metals' barriers were calculated to differ by 0.65 eV or more, the measured difference was typically a third of that, so a ranking of metals is the calculation's, and may not hold in real contacts. The 25 electron barriers that were calculated at 0.6 eV or less, with 1.5 eV or more for holes, were 0.5 eV too low on average. About a fifth of the library was added after this comparison: most of its magnets, ordered alloys and semimetals, every crystal of over 24 atoms, and those with Pr, Nd or a noble gas. Eleven electron barriers with those metals, seven of them Cr's, were then 0.77 eV off, or 0.43 without Cr on BN, which was 2.2 eV too low. Three more were stopped unfinished.", "properties": {"electron barrier": {"bar": "missed, with an error in a change of substrate of 0.63 eV, against a bar of 0.40 and 1.31 for predicting no change", "least_change_taken_as_resolved": "0.65 eV"}, "hole barrier": {"bar": "missed, with an error in a change of substrate of 0.80 eV, against a bar of 0.40 and 1.71 for predicting no change", "least_change_taken_as_resolved": "0.8 eV"}}, "failed": {"a barrier's change between two metals on one substrate": "an error of 0.44 eV, against a bar of 0.40 and 0.38 for predicting no change", "work of separation": "an error in a change of 1.04 J/m², against a bar of 0.45 and 0.54 for predicting no change"}}, "known_limit": "Against measurements of liquid metals on crystals with a gap, this method's works of separation did worse than predicting no change. They are those of ideal, clean faces, and can be many times the measured ones, above all on diamond, SiC and nitrides. Our DFT code often warns that a k-mesh, which is shifted off Γ, lacks the crystal's symmetry. For 107 bulk crystals with that warning, the HSE06 gaps were within 0.1 eV of VASP's. Its effect on the slabs is untested.", "warnings": ["Nothing tests whether the two crystals would react, or whether this interface could be grown. Other faces, endings or oxygen contents can give very different values."], "caution": "Some of these results are doubtful; see the notes after them.", "substrate": {"formula": "Si2CN4", "space_group": "Aea2", "lattice_lengths_A": [5.447, 13.937, 4.835], "face": "(100)", "cells_in_the_ending": 1, "outer_planes_before_relaxing": "SiN, CN₂ at 0.7 Å, SiN at 1.3 Å, SiN at 2.8 Å", "hse06_gap_eV": 5.77, "r2scan_rvv10_gap_without_spin_orbit_coupling_eV": 4.9, "spin_orbit_coupling_included": false, "bare_ionisation_energy_eV": 7.69, "bare_electron_affinity_eV": 1.92}, "film": {"formula": "SrSn", "space_group": "Cmcm", "lattice_lengths_A": [5.071, 12.067, 4.5], "face": "(010)", "cells_in_the_ending": 1, "outer_planes_before_relaxing": "Sr, Sn at 0.7 Å, Sn at 2.6 Å", "note": "The lattice lengths are the unstrained crystal's, and the bare levels the strained film's.", "bare_work_function_eV": 2.16}, "fit": "3 cells of SrSn(010) on 2 of Si₂CN₄(100), with [100] along [001], in 67.4 Å² and 122 atoms; the film is strained by +3.2% and −4.7% in the plane and +0.5% along its normal", "values": {"electron_barrier_eV": 0.83, "hole_barrier_eV": 4.94, "work_of_separation_J_per_m2": 0.88, "shortest_distance_across_A": 2.74, "interface_dipole_eV": -0.58}, "standard_errors": {}, "definitions": {"electron_barrier_eV": "The substrate's conduction edge less the Fermi level.", "hole_barrier_eV": "The Fermi level less the substrate's valence edge.", "work_of_separation_J_per_m2": "The energy to part the interface into two relaxed slabs, with the film still strained.", "shortest_distance_across_A": "The shortest distance between an atom of the substrate and one of the film.", "interface_dipole_eV": "How far joining raises the film's levels against the substrate's, from where a common vacuum level puts them."}, "search": ["the learned potential PET-MAD, with D3's dispersion, relaxed 32 placings, and has a work of separation of 1.20 J/m² for this one", "Si₂CN₄ ends, before relaxing and in one cell of its face, in SiN, CN₂ at 0.7 Å, SiN at 1.3 Å, SiN at 2.8 Å", "SrSn ends, before relaxing and in one cell of its face, in Sr, Sn at 0.7 Å, Sn at 2.6 Å"], "other_endings": [], "bonding": "shortest distance across 2.74 Å (Sn–Si, the film's atom first); contacts within 1.17 times their covalent radii and 0.7 Å of both atoms' shortest: Sn–Si 1.5 per nm² at 2.74 Å, Sr–N 7.4 per nm² at 2.75–3.07 Å, Sr–Si 4.5 per nm² at 3.27–3.34 Å", "structure": {"cell_A": [[4.835, 0.0, 0.0], [0.0, 13.937, 0.0], [0.0, 0.0, 43.2]], "symbols": "N Si N C N Si N N Si N C N Si N N Si N C N Si N N Si N C N Si N N Si N C N Si N N Si N C N Si N N Si N C N Si N N Si N C N Si N N Si N C N Si N N Si N C N Si N N Si N C N Si N N Si N C N Si N N Si N C N Si N N Si N C N Si N Sr Sn Sn Sr Sr Sn Sn Sr Sr Sn Sn Sr Sr Sn Sn Sr Sr Sn Sn Sr Sr Sn Sn Sr", "substrate_atoms": 98, "positions_from_the_learned_potential_A": [[4.1, 2.68, 7.21], [2.61, 2.33, 7.71], [1.89, 0.84, 7.64], [2.13, 13.57, 7.67], [4.68, 5.42, 7.7], [4.81, 3.79, 8.23], [1.66, 3.5, 8.5], [4.1, 3.74, 9.84], [2.42, 4.1, 9.96], [2.15, 5.76, 10.15], [4.62, 13.9, 10.44], [4.61, 1.13, 10.73], [0.0, 2.79, 11.07], [1.67, 3.19, 11.23], [4.1, 3.17, 12.58], [2.42, 2.82, 12.74], [2.14, 1.2, 13.12], [2.18, 0.0, 13.26], [4.56, 5.77, 13.4], [0.01, 4.15, 13.79], [1.68, 3.8, 13.94], [4.1, 3.8, 15.3], [2.42, 4.15, 15.46], [2.14, 5.77, 15.84], [4.59, 0.0, 15.98], [4.56, 1.2, 16.13], [0.01, 2.82, 16.51], [1.68, 3.17, 16.67], [4.1, 3.17, 18.03], [2.42, 2.82, 18.18], [2.14, 1.2, 18.57], [2.18, 0.0, 18.71], [4.56, 5.77, 18.85], [0.01, 4.15, 19.23], [1.68, 3.8, 19.39], [4.06, 3.8, 20.74], [2.43, 4.31, 20.84], [2.26, 5.95, 21.12], [4.75, 13.92, 21.36], [0.05, 1.19, 21.43], [0.0, 2.77, 21.84], [1.58, 3.53, 22.24], [4.19, 3.24, 23.39], [2.56, 2.91, 23.72], [2.38, 1.19, 23.75], [2.29, 0.1, 24.26], [0.15, 5.97, 23.53], [0.66, 4.38, 23.64], [1.73, 3.87, 24.83], [1.68, 9.65, 7.21], [0.19, 9.3, 7.71], [4.3, 7.8, 7.64], [4.55, 6.6, 7.67], [2.27, 12.39, 7.7], [2.4, 10.76, 8.23], [4.08, 10.46, 8.5], [1.68, 10.71, 9.84], [0.0, 11.07, 9.96], [4.56, 12.73, 10.15], [2.2, 6.93, 10.44], [2.19, 8.1, 10.73], [2.42, 9.76, 11.07], [4.09, 10.16, 11.23], [1.68, 10.14, 12.58], [0.01, 9.78, 12.74], [4.56, 8.16, 13.12], [4.59, 6.97, 13.26], [2.14, 12.74, 13.4], [2.42, 11.12, 13.79], [4.1, 10.77, 13.94], [1.68, 10.77, 15.3], [0.01, 11.12, 15.46], [4.56, 12.74, 15.84], [2.18, 6.97, 15.98], [2.14, 8.16, 16.13], [2.42, 9.78, 16.51], [4.1, 10.14, 16.67], [1.68, 10.14, 18.03], [0.01, 9.78, 18.18], [4.56, 8.16, 18.57], [4.59, 6.97, 18.71], [2.14, 12.74, 18.85], [2.42, 11.12, 19.23], [4.1, 10.77, 19.39], [1.7, 10.77, 20.78], [0.02, 11.11, 20.88], [4.59, 12.74, 21.31], [2.24, 7.1, 21.48], [2.16, 8.23, 21.88], [2.45, 9.9, 22.06], [4.13, 10.19, 22.15], [1.71, 10.4, 23.57], [0.03, 10.04, 23.69], [4.74, 8.31, 24.13], [0.07, 7.15, 23.8], [2.16, 12.95, 24.81], [2.5, 11.18, 24.91], [4.16, 10.91, 24.93], [2.14, 1.62, 35.99], [4.56, 3.95, 35.43], [4.56, 1.62, 33.51], [2.14, 3.94, 32.77], [4.59, 1.62, 30.02], [2.16, 3.95, 29.33], [2.19, 1.58, 27.53], [4.64, 3.89, 26.67], [2.14, 6.27, 35.99], [4.56, 8.59, 35.43], [4.56, 6.27, 33.51], [2.14, 8.59, 32.77], [4.56, 6.25, 30.02], [2.13, 8.57, 29.37], [2.13, 6.32, 27.49], [4.46, 8.71, 26.7], [2.14, 10.92, 35.99], [4.56, 13.24, 35.43], [4.56, 10.91, 33.51], [2.14, 13.23, 32.77], [4.53, 10.92, 30.06], [2.19, 13.25, 29.33], [1.99, 10.91, 27.6], [4.62, 13.09, 26.46]], "relaxed_positions_A": [[4.1, 2.68, 7.21], [2.61, 2.33, 7.71], [1.89, 0.84, 7.64], [2.13, 13.57, 7.67], [4.68, 5.42, 7.7], [4.81, 3.79, 8.23], [1.66, 3.5, 8.5], [4.1, 3.74, 9.84], [2.42, 4.1, 9.96], [2.15, 5.76, 10.15], [4.62, 13.9, 10.44], [4.61, 1.13, 10.73], [0.0, 2.79, 11.07], [1.67, 3.19, 11.23], [4.1, 3.17, 12.58], [2.42, 2.82, 12.74], [2.14, 1.2, 13.12], [2.18, 0.0, 13.26], [4.56, 5.77, 13.4], [0.01, 4.15, 13.79], [1.68, 3.8, 13.94], [4.1, 3.8, 15.3], [2.42, 4.15, 15.46], [2.14, 5.77, 15.84], [4.59, 0.0, 15.98], [4.56, 1.2, 16.13], [0.01, 2.82, 16.51], [1.68, 3.17, 16.67], [4.1, 3.17, 18.03], [2.42, 2.82, 18.18], [2.14, 1.2, 18.57], [2.18, 0.0, 18.71], [4.56, 5.77, 18.85], [0.01, 4.15, 19.23], [1.68, 3.8, 19.39], [4.06, 3.8, 20.72], [2.43, 4.31, 20.87], [2.25, 5.96, 21.04], [4.76, 13.95, 21.31], [0.08, 1.21, 21.35], [0.01, 2.79, 21.86], [1.58, 3.54, 22.23], [4.19, 3.23, 23.39], [2.57, 2.85, 23.79], [2.36, 1.17, 23.67], [2.3, 0.07, 24.19], [0.13, 5.94, 23.54], [0.67, 4.37, 23.69], [1.75, 3.86, 24.85], [1.68, 9.65, 7.21], [0.19, 9.3, 7.71], [4.3, 7.8, 7.64], [4.55, 6.6, 7.67], [2.27, 12.39, 7.7], [2.4, 10.76, 8.23], [4.08, 10.46, 8.5], [1.68, 10.71, 9.84], [0.0, 11.07, 9.96], [4.56, 12.73, 10.15], [2.2, 6.93, 10.44], [2.19, 8.1, 10.73], [2.42, 9.76, 11.07], [4.09, 10.16, 11.23], [1.68, 10.14, 12.58], [0.01, 9.78, 12.74], [4.56, 8.16, 13.12], [4.59, 6.97, 13.26], [2.14, 12.74, 13.4], [2.42, 11.12, 13.79], [4.1, 10.77, 13.94], [1.68, 10.77, 15.3], [0.01, 11.12, 15.46], [4.56, 12.74, 15.84], [2.18, 6.97, 15.98], [2.14, 8.16, 16.13], [2.42, 9.78, 16.51], [4.1, 10.14, 16.67], [1.68, 10.14, 18.03], [0.01, 9.78, 18.18], [4.56, 8.16, 18.57], [4.59, 6.97, 18.71], [2.14, 12.74, 18.85], [2.42, 11.12, 19.23], [4.1, 10.77, 19.39], [1.69, 10.78, 20.76], [0.02, 11.12, 20.9], [4.58, 12.77, 21.24], [2.23, 7.11, 21.43], [2.17, 8.25, 21.79], [2.44, 9.92, 22.08], [4.13, 10.2, 22.14], [1.7, 10.37, 23.55], [0.03, 10.03, 23.72], [4.73, 8.29, 24.1], [0.05, 7.13, 23.82], [2.22, 12.91, 24.69], [2.48, 11.12, 24.99], [4.15, 10.86, 24.94], [2.15, 1.67, 36.05], [4.56, 4.0, 35.49], [4.56, 1.67, 33.57], [2.14, 3.99, 32.84], [4.6, 1.67, 30.08], [2.18, 3.98, 29.33], [2.18, 1.58, 27.52], [4.63, 3.95, 26.81], [2.15, 6.32, 36.05], [4.56, 8.64, 35.49], [4.56, 6.32, 33.57], [2.14, 8.64, 32.84], [4.58, 6.29, 30.06], [2.16, 8.57, 29.44], [2.14, 6.37, 27.47], [4.49, 8.77, 26.8], [2.15, 10.96, 36.05], [4.56, 13.29, 35.49], [4.56, 10.96, 33.57], [2.14, 13.28, 32.84], [4.55, 10.98, 30.12], [2.19, 13.36, 29.48], [2.03, 10.97, 27.7], [4.6, 13.1, 26.63]], "largest_force_eV_per_A": 0.039}, "notes_on_the_results": {"warnings": ["The joined cell has rearranged, moving an atom of Si in Si₂CN₄ by 1.2 Å, and another search could end elsewhere."]}, "run_times": ["structure search with the learned potential PET-MAD and D3 (122 atoms): 403 s on 16 vCPUs (AMD EPYC).", "r²SCAN+rVV10 potentials and edges of a bulk crystal in our DFT code (14 atoms): 5 s on 16 vCPUs (AMD EPYC).", "HSE06 band edges of a bulk crystal in our DFT code (14 atoms): 16 s on 16 vCPUs (AMD EPYC).", "r²SCAN+rVV10 relaxation of a slab in our DFT code, 2 runs (98 to 122 atoms): 54 to 220 s each on 16 vCPUs (AMD EPYC).", "r²SCAN+rVV10 single point of a slab in our DFT code, 2 runs (98 to 122 atoms): 45 to 94 s each on 16 vCPUs (AMD EPYC).", "r²SCAN+rVV10 relaxation of a slab in our DFT code (24 atoms): 48 s on 16 vCPUs (AMD EPYC).", "r²SCAN+rVV10 single point of a slab in our DFT code (24 atoms): 73 s on 16 vCPUs (Intel Xeon)."]}